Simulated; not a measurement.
{"property": "how strain changes a point defect's energies", "host": "zinc-blende AlAs", "formula": "AlAs", "defect": "C on a site of As", "symbol": "C_As", "method": "Plane-wave PAW DFT, in a supercell of 256 sites with one k-point away from Γ, Gaussian smearing of 0.01 eV and no symmetry, at 0 K and without vibrations, dispersion or spin–orbit coupling. Each charge starts from its own lowest site, structure and spin, which a search of many sites, rebonded shapes and random moves had found in r²SCAN and HSE06, without strain and with an older build. HSE06 relaxed the atoms to 0.005 eV/Å without strain, and to 0.01 at each strain of the series. DD-r²SCAN and r²SCAN each moved the atoms again, without strain. Each method has its own lattice and elastic constants, and its cutoff's middle is 390 eV in HSE06, 450 eV in DD-r²SCAN and 450 eV in r²SCAN. DD-r²SCAN is a dielectric-dependent global hybrid on r²SCAN, whose 12.1% of exact exchange is the inverse of r²SCAN's optical permittivity. G₀W₀ gives only the slope of the host's gap, on r²SCAN's orbitals and lattice and among 6×6×6 k-points. Each relaxed cell was searched for lower electronic states. A strained one starts from the unstrained structure and magnetic order, so another form may come lower under strain. Dipoles come from the stress less the perfect supercell's, averaged over the defect's own symmetry. Charged formation energies have Kumagai and Oba's correction, with r²SCAN's static permittivity and its slope in the strain. Their dipoles take the band edge's own slope, in place of the program's estimated offset.", "known_error": "Against measurements, and as a share of their mean size, HSE06 missed the volumes of 12 dopants in Si, Ge, GaAs and diamond by 20% on average, the pressure shifts of 16 levels in Si, Ge, GaAs and InP by 19%, and the traceless dipoles of 6 defects in Si and diamond by 26%, with every clear sign right. Most of those levels' shifts are largely the band's own. No other host was checked, and so no oxide or nitride.", "definitions": "Strain and stress are positive in tension. The conventional cell's a lies along x and its b in the plane of x and y, and tensors are listed as xx, yy, zz, yz, xz and xy. The elastic dipole is minus the formation energy's slope in the strain, with the atoms' chemical potentials fixed. The relaxation volume is that energy's slope in the pressure, where 1 Å³ is 6.24 meV/GPa. It's the crystal's change of volume at a fixed number of sites. An atom's listed neighbours are only its nearest, and may leave out bonds that are over about a tenth longer. A charged defect's values depend on where its electrons go, and have the Fermi level tied to the valence band's top unless they name the conduction band. Where a strain splits either edge, dipoles and slopes take its mean, while the series takes the highest valence state and the lowest conduction one. Under biaxial strain the crystal is a film on the named plane with a free face, and under uniaxial stress a bar along the named direction with free sides, both by linear elasticity.", "notes": [], "host_crystal": {"space_group": "F-43m", "a_b_c_Å": {"HSE06": [5.683, 5.683, 5.683], "DD-r²SCAN": [5.668, 5.668, 5.668], "r²SCAN": [5.679, 5.679, 5.679]}, "volume_per_atom_Å3": {"HSE06": 22.94, "DD-r²SCAN": 22.76, "r²SCAN": 22.89}, "bulk_modulus_GPa": {"HSE06": 76, "DD-r²SCAN": 78, "r²SCAN": 76}, "elastic_constants_in_HSE06_GPa": {"C11": 116, "C12": 55, "C44": 57}, "band_gap_eV": {"HSE06": 2.09, "DD-r²SCAN": 2.34, "r²SCAN": 1.81}, "gap_under_pressure_meV_per_GPa": {"HSE06": -21.4, "DD-r²SCAN": -18.2, "r²SCAN": -19.6, "G₀W₀": -13.2}, "dipole_to_add_per_unit_charge_for_the_conduction_band_in_HSE06_eV": [-1.6, -1.6, -1.6, 0.0, 0.0, 0.0]}, "states": [{"charge": -1, "net_spin_μB": 0, "structure_in_HSE06": {"point_group_within_0.04_Å": "-43m", "in_words": "One C has 4 Al at 2.02 Å, and lies on a site of As, which in the perfect crystal has 4 neighbours at a mean 2.46 Å. The host's other largest moves are Al by 0.45 Å, Al by 0.45 Å, Al by 0.44 Å and Al by 0.44 Å.", "nearest_atoms_Å": ["C 0.00 0.00 0.00", "Al -1.16 -1.16 1.16", "Al -1.16 1.16 -1.16", "Al 1.16 1.16 1.16", "Al 1.16 -1.16 -1.16"]}, "Bader_charges_and_volumes_in_HSE06": "C -2.90 e and 27.1 Å³; the perfect host's Al +2.07 e and 7.4 Å³; the perfect host's As -2.07 e and 38.5 Å³", "elastic_dipole_eV": {"HSE06": [-13.8, -13.8, -13.8, 0.0, 0.0, 0.0], "DD-r²SCAN": [-13.8, -13.8, -13.8, 0.0, 0.0, 0.0], "r²SCAN": [-13.6, -13.6, -13.6, 0.0, 0.0, 0.0]}, "relaxation_volume_Å3": {"HSE06": -29.4, "DD-r²SCAN": -28.4, "r²SCAN": -28.7}, "relaxation_volume_with_the_Fermi_level_at_the_conduction_band_Å3": {"HSE06": -25.9, "DD-r²SCAN": -25.5, "r²SCAN": -25.6}, "slopes_of_the_formation_energy": {"meV_per_%_of_biaxial_strain": {"(0 0 1)": {"HSE06": 145, "DD-r²SCAN": 145, "r²SCAN": 142}}, "meV_per_%_of_strain_under_uniaxial_stress": {"[1 1 0]": {"HSE06": 71, "DD-r²SCAN": 71, "r²SCAN": 70}}}}], "agreement_of_the_methods": "Each of the defect's volumes and slopes has 3 methods. Of the 4 that aren't close to zero, they agree on every sign, and their range is a median 2% of the largest size.", "series_in_HSE06": {"hydrostatic_pressure": {"volume_change_%": [-1.5, 0.0, 1.5], "pressure_GPa": [1.17, 0.0, -1.1], "band_gap_eV": [2.066, 2.091, 2.114], "charge_-1": {"change_in_formation_energy_meV": [-212, 0, 203], "mean_distance_from_C_to_its_4_nearest_Al_Å": [2.006, 2.015, 2.025]}}, "biaxial_strain_on_(0 0 1)": {"strain_%": [-2.0, -1.0, 0.0, 1.0, 2.0], "stress_GPa": [-2.53, -1.23, 0.0, 1.15, 2.24], "volume_change_per_unit_strain": 1.05, "band_gap_eV": [1.918, 2.006, 2.091, 1.98, 1.877], "rise_of_the_valence_top_beyond_its_mean_slope_meV": [76, 36, 0, 65, 129], "what_spin–orbit_coupling_would_add_to_that_rise_meV": [1, 0, 0, -27, -43], "charge_-1": {"change_in_formation_energy_meV": [-372, -182, 0, 78, 156], "mean_distance_from_C_to_its_4_nearest_Al_Å": [2.001, 2.008, 2.015, 2.022, 2.029]}}, "uniaxial_stress_along_[1 1 0]": {"strain_%": [-1.0, 0.0, 1.0], "stress_GPa": [-1.19, 0.0, 1.14], "volume_change_per_unit_strain": 0.51, "band_gap_eV": [2.005, 2.091, 2.03], "rise_of_the_valence_top_beyond_its_mean_slope_meV": [62, 0, 31], "what_spin–orbit_coupling_would_add_to_that_rise_meV": [-25, 0, -3], "charge_-1": {"change_in_formation_energy_meV": [-133, 0, 39], "mean_distance_from_C_to_its_4_nearest_Al_Å": [2.012, 2.015, 2.018]}}}, "run_times": ["HSE06 relaxation and search for lower states of the perfect supercell, in the DFT code (256 atoms): 62 s on one H200.", "HSE06 relaxation and search for lower states, in the DFT code (256 atoms): 72 s on one H200.", "HSE06 relaxations and searches for lower states under strain of the perfect supercell, in the DFT code, 2 runs (256 atoms): 112 to 215 s each on one H200.", "HSE06 relaxations and searches for lower states under strain of the perfect supercell, in the DFT code (256 atoms): 128 s on one H100.", "HSE06 relaxations and searches for lower states under strain, in the DFT code (256 atoms): 497 s on one H100.", "DD-r²SCAN relaxation and search for lower states of the perfect supercell, in the DFT code (256 atoms): 93 s on one H100.", "DD-r²SCAN relaxation and search for lower states, in the DFT code (256 atoms): 84 s on one H200.", "r²SCAN relaxation and search for lower states of the perfect supercell, in the DFT code (256 atoms): 180 s on 32 vCPUs (AMD EPYC).", "r²SCAN relaxation and search for lower states, in the DFT code (256 atoms): 236 s on 32 vCPUs (AMD EPYC)."]}